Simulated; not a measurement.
{"formula": "BaLa4Al5", "space_group": "P4/mmm", "property": "orbital make-up of the electronic states", "method": {"name": "r²SCAN, with Löwdin's projections of the states", "program": "our DFT code", "known_error": "In our tests on 61 crystals, our DFT code and VASP agreed within 0.05 eV on a centre and 1 point on a share nine times in ten, but another choice of orbitals often changes a share by 10 to 60% of itself, and typically moves a centre by 0.1 eV, or by 0.3 for an early metal's d and 0.7 for a metal's p."}, "notes": ["Our DFT code projects the states on free atoms' orbitals, made orthogonal by Löwdin's method, and our own script averages over energy, so counts and shares are approximate.", "A shell's centre is the mean energy of the middle 80% of its filled states, over all its element's atoms, and its marks are the means around their 10% and 90% points. Its count includes its share of the bonds, so a formally empty shell has one too.", "Energies are from the Fermi level, and states are counted down to −12 eV, or −17 for Ba 5p, La 5d and Al 3p. A shell may have gaps between its marks, so its centre is a mean and needn't be a level. Weight in a distant band can pull a mark far out, and the centre too.", "Densities of states are of both spins, and are converged to about 5%, except beside narrow peaks and in dips. Those at the Fermi level are averaged over about 0.1 eV, so beside a steep edge they take in its tail.", "The rest of the states lies in shells that aren't named, such as most elements' outer s, or in no orbital, as between the atoms. Most metals' empty p shells aren't projected on, so their neighbours' counts and shares take in part of that weight.", "The empty d shell of Ba is projected on for the shares, and not for the counts.", "The d shells of Ba and La are wide enough to take in part of the neighbours' states, so their weight in the filled states and at the Fermi level can be too high.", "The f shell of La is empty in the free atom, so its count is mixed in from other states, and its weight in the filled states and at the Fermi level depends much on the projection.", "These states are calculated without spin–orbit coupling, which would split Ba 5p."], "values": {"filled_shells": {"Ba 5p": {"electrons_per_atom": 5.9, "centre_eV": -13.91, "lower_mark_eV": -14.3, "upper_mark_eV": -13.6}, "La 5d": {"electrons_per_atom": 2.3, "centre_eV": -1.88, "lower_mark_eV": -4.8, "upper_mark_eV": -0.3}, "La 4f": {"electrons_per_atom": 0.2, "centre_eV": -0.98, "lower_mark_eV": -3.0, "upper_mark_eV": -0.2}, "Al 3p": {"electrons_per_atom": 2.0, "centre_eV": -1.39, "lower_mark_eV": -3.5, "upper_mark_eV": -0.4}}, "states_at_the_fermi_level_per_eV_per_atom": 0.42, "mean_states_per_eV_per_atom_in_ranges_from_the_fermi_level": {"−1.5 to 0 eV": 0.78, "−0.3 to 0 eV": 0.65, "0 to 0.3 eV": 0.4, "0 to 1.5 eV": 1.01}, "shares_at_the_fermi_level_percent": {"La 5d": 38, "Al 3p": 31, "Ba 5d": 16, "La 4f": 5, "the rest": 10}, "states_at_the_fermi_level_per_eV_per_atom_of_its_element": {"Ba 5d": 0.66, "La 5d": 0.4, "La 4f": 0.057, "Al 3p": 0.26}}, "structure": {"cell": {"a": 3.874, "c": 19.441}, "sites": [["Ba", "1a", 0, 0, 0], ["La", "2g", 0, 0, 0.2099], ["La", "2g", 0, 0, 0.4036], ["Al", "1d", 0.5, 0.5, 0.5], ["Al", "2h", 0.5, 0.5, 0.1203], ["Al", "2h", 0.5, 0.5, 0.3071]], "relaxed_in": "r²SCAN", "starting_structure": "a guess, made by putting other elements into a known structure and scaling its cell"}, "ground_state": {"method": "r²SCAN", "program": "our DFT code", "energy_above_hull_meV_per_atom": 133, "magnetic_order": "none"}, "notes_on_the_results": {"notes": ["Within 1.5 eV of the Fermi level the density of states, per eV and atom and averaged over about 0.1 eV, is highest (1.76) at +0.90 eV. Within 1.5 eV of the Fermi level it is lowest (0.37) at +0.25 eV."]}, "run_times": {"this_property": ["Our DFT code, r²SCAN single point with density of states, 2 runs (10 atoms, 243 k-points, 1,156-point k-mesh for the density of states): 14 to 18 s each on 16 vCPUs (AMD EPYC).", "Of these, the runs added for the analysis of the shells (methods run: r²SCAN) used 3.7 vCPU-minutes.", "Of these, the runs added for the analysis of the Fermi level (methods run: r²SCAN) used 4.8 vCPU-minutes.", "A calculation may also rest on runs that weren't added for it."]}}